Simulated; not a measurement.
{"series": "Crystals of Nb and O", "what_changes": "the composition, and with it the structure", "about": "These values are gathered from the members' own records, and the series may have further members that aren't given here. A pair of members is compared in the methods that have both. The methods disagree on it if two put it in opposite orders, each by more than any stated margin, and it's otherwise too close to tell if one is within that margin. Signs are counted likewise. A percentage is null where the mean size is within the margin. Agreement between methods doesn't show that they're right.", "quantities": [{"quantity": "the static energy of formation from the elements, in eV an atom", "methods_and_checks": ["Plane-wave PAW DFT, with no Hubbard U or spin–orbit coupling. rev-vdW-DF2 made the structures, and the other functionals are single points on those. Each energy had a search for lower electronic states, and is extrapolated to no smearing. optB88-vdW is close kin to rev-vdW-DF2, so their agreement shows little, and RPBE has no dispersion, which leaves layered and molecular crystals strained or unbound. O is counted from the free molecule. This sort of solid hasn't been checked against measurements here."], "members": [{"member": "NbO in Pm-3m (221)", "rev-vdW-DF2": -2.164, "r²SCAN+rVV10": -2.268, "optB88-vdW": -2.237, "RPBE": -1.849}, {"member": "Nb4O5 in P4_2/nmc (137)", "rev-vdW-DF2": -2.326, "r²SCAN+rVV10": -2.464, "optB88-vdW": -2.41, "RPBE": -1.971}, {"member": "NbO2 in I4_1/a (88)", "rev-vdW-DF2": -2.707, "r²SCAN+rVV10": -2.842, "optB88-vdW": -2.811, "RPBE": -2.35}, {"member": "Nb12O29 in C2/m (12)", "rev-vdW-DF2": -2.784, "r²SCAN+rVV10": -2.905, "optB88-vdW": -2.888, "RPBE": -2.512}, {"member": "Nb2O5 in C2/c (15)", "rev-vdW-DF2": -2.798, "r²SCAN+rVV10": -2.933, "optB88-vdW": -2.905, "RPBE": -2.468}], "agreement": {"margin": 0.01, "all methods": {"on_each_member's_sign": {"agree": 5, "disagree": 0}, "on_each_pair's_order": {"agree": 9, "disagree": 1}}, "r²SCAN+rVV10 against rev-vdW-DF2": {"on_each_member's_sign": {"agree": 5, "disagree": 0}, "on_each_pair's_order": {"agree": 10, "disagree": 0}, "mean_difference": -0.127, "mean_absolute_difference_as_percent_of_the_mean_size": 5.0, "mean_absolute_difference_in_changes_between_members_as_percent_of_their_mean_size": 4.8}, "optB88-vdW against rev-vdW-DF2": {"on_each_member's_sign": {"agree": 5, "disagree": 0}, "on_each_pair's_order": {"agree": 10, "disagree": 0}, "mean_difference": -0.0944, "mean_absolute_difference_as_percent_of_the_mean_size": 3.7, "mean_absolute_difference_in_changes_between_members_as_percent_of_their_mean_size": 5.1}, "RPBE against rev-vdW-DF2": {"on_each_member's_sign": {"agree": 5, "disagree": 0}, "on_each_pair's_order": {"agree": 9, "disagree": 1}, "mean_difference": 0.326, "mean_absolute_difference_as_percent_of_the_mean_size": 12.7, "mean_absolute_difference_in_changes_between_members_as_percent_of_their_mean_size": 12.2}}}]}